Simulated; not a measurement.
{"series": "Thermal ALD on NiAl(110) with Al(CH3CH(CH2)CH3)3", "what_changes": "the metal's precursor", "about": "These values are gathered from the members' own records, and the series may have further members that aren't given here. A pair of members is compared in the methods that have both. The methods disagree on it if two put it in opposite orders, each by more than any stated margin, and it's otherwise too close to tell if one is within that margin. Signs are counted likewise. A percentage is null where the mean size is within the margin. Agreement between methods doesn't show that they're right.", "quantities": [{"quantity": "the lowest temperature at which the precursor by itself goes on depositing its metal, or a carbide, nitride, oxide or phosphide of it, in K", "methods_and_checks": ["Our own mean-field simulations of thermal ALD on one face of the film, every 25 °C from 50 to 650 °C, with rate constants from plane-wave DFT: rev-vdW-DF2's structures and vibrations, and each functional's single points. Doses are 10 Pa of the precursor for 2 s and 100 Pa of each co-reactant for 10 s. optB88-vdW is close kin to rev-vdW-DF2, and RPBE has no dispersion, which can give a molecule a false barrier to landing. The model has only the film's own surface and buries free carbon only where a quantity says so, so it can miss the decomposition that ends a real window. It assumes that by-products never return, so that an uphill cycle can run, that a dose of Si or B limits itself, and that just one layer of a compound film can react in a cycle, and mixes freely. It also assumes that H and a co-reactant's own species don't crowd the precursor's, though in DFT's layers they do. Many windows rest on that, so a note gives rev-vdW-DF2's value with shared crowding where it differs. Each cycle has its own list of steps, whose choice can change a carbon-bearing precursor's growth hundreds of times, and decide whether there is any. A full layer can jam, since a step's products need their whole size in it, which can give a false lack of growth. Growth can be very sensitive to those sizes: making one residue 7% smaller cut one cycle's a hundredfold, and giving fragments that differ only in H their own sizes, in place of one, moved some onsets by over 200 K, in several functionals alike. Growth counts as the film's where it's near its composition, the precursor doesn't go on depositing with its residues, and no one foreign solid stays favoured, with over one atom a nm² of its foreign elements on the face, through all the doses (in unlimited growth, the precursor's) of the last cycle, or of most of the last ones where they swing. One usually is after some dose, so a real film may be impure. Growth doesn't count as self-limited where a longer dose of the precursor, or of a co-reactant with Al or Zn, was found to raise the deposit steeply, to several layers. All four functionals put every checked deposition from a halide, a carbonyl or RuO4 too far uphill, by about half of its enthalpy's mean size, so a lack of growth, or etching, may be false even where they agree. This model missed our pass mark against published processes (70% of each outcome right, and temperatures within 50 K, better than guessing their median and 75% in order). So did an earlier version, whose cases guided its changes. It ran at its own doses, on flat faces, and is fitted to no case, but wasn't built blind to any. Growth counted, self-limited or not, at any temperature that the paper tried, unless one foreign solid stayed favoured. The figures are rev-vdW-DF2's. Its new cases are too few for a pass. Of 6 processes that grew the metal, it grew it in 3, but all of those are just old cases with one more dose. In 6 that grew an oxide or a nitride, it grew no metal, but nothing else either. For 7 precursors, its temperatures of decomposition were a mean 219 K from the published ones (42% of the absolute temperature; +162 K with its sign), or 120 K (23%; +40 K) if their carbon can become graphite, against 85 K for guessing their median. Many of the published ones are only upper bounds, and one is disputed. On the old cases, which are no test of the changes, it grew the metal in 19 of the 24 that did (RPBE in 4, and rev-vdW-DF2 in 2 if every adsorbate crowds every other), and wrongly in 3 of the 11 that didn't. It was off by 78 K (16%; +58 K) in 18 lowest reported temperatures of growth, against 47 K for guessing, and by 267 K (50%; +255 K) in 8 of decomposition, or 126 K (24%; +37 K) with graphite, against 86 K. Temperatures outside 50 to 650 °C count as those ends, and without graphite 9 of the 15 precursors didn't decompose below 650 °C. Most of the processes that grew the metal burn the ligands of Ru, Rh or Ir, and none confirms the model's growth from a chloride, or of a silicide or an aluminide. The model also missed our pass mark on published processes for Co, Cu, Ni, Pt, W and four nitrides, with no silicide or aluminide among them. They were listed beforehand, but the model was then changed after runs on closely related cycles, and a few weren't calculated. In rev-vdW-DF2 it grew the metal in 13 of 15 that did (7 if every adsorbate crowds every other, and 4 in RPBE), though two of those were only a Cu precursor's own decomposition. The count stayed at 13 until more of nitrogen's steps were added, which made it 14, but that came after these results had been seen, so the gain is no test. It grew the metal in just 2 of 12 more that had been set aside as poorer tests. It grew a conducting nitride in 2 of 10 that did, and only from 450 °C. Of 28 that gave an oxide, another nitride or nothing, it wrongly grew the conductor in 11 (4 with that crowding), and nothing in 14. With O₂ or O₃ as the only co-reactant, all 12 processes of Co, Cu, Ni and W really gave oxides, but it gave the metal in 7. It was off by a mean 122 K (23% of the absolute temperature; +89 K with its sign) in 11 lowest reported temperatures of growth, most of all on the nitrides, against 79 K for guessing their median. In 11 temperatures of decomposition, many only bounds and none on Cu or Ni, it was off by 264 K (51%; +264 K), or 135 K (26%; +84 K) with graphite, against 66 K. Those figures count as 650 °C the 2 that didn't grow below that, and the 7 that didn't decompose (1 with graphite)."], "members": [{"member": "Ni(CH2CHCH2)2", "note": "No temperature can be given in r²SCAN+rVV10 and RPBE. With shared crowding, 498 K. Any metal from the precursor by itself grows at this compound face's rates, though it would soon cover the face, so such growth may be false. The precursor's carbon has no sink in the model's main runs, so any that stays shuts the face, and limits the growth by assumption. A lack of deposition by the precursor alone, or a window's upper end, is therefore no sign that it's stable. In the other limit, if its carbon can also become graphite with no barrier, which may be too easy, the precursor alone first goes on depositing at 150 °C in rev-vdW-DF2. Only bare C atoms and chains become graphite, so any other fragments can jam the face, and delay that by over 100 K.", "rev-vdW-DF2": 548.0}, {"member": "Ni(CH2CHCH2)Cp", "note": "No temperature can be given in rev-vdW-DF2, r²SCAN+rVV10, optB88-vdW and RPBE. The precursor's carbon has no sink in the model's main runs, so any that stays shuts the face, and limits the growth by assumption. A lack of deposition by the precursor alone, or a window's upper end, is therefore no sign that it's stable. In the other limit, if its carbon can also become graphite with no barrier, which may be too easy, the precursor alone first goes on depositing at 400 °C in rev-vdW-DF2. Only bare C atoms and chains become graphite, so any other fragments can jam the face, and delay that by over 100 K."}, {"member": "Ni(CO)4", "note": "Perhaps lower in rev-vdW-DF2, optB88-vdW and RPBE. With shared crowding, 348 K. Any metal from the precursor by itself grows at this compound face's rates, though it would soon cover the face, so such growth may be false. The precursor's carbon has no sink in the model's main runs, so any that stays shuts the face, and limits the growth by assumption. A lack of deposition by the precursor alone, or a window's upper end, is therefore no sign that it's stable. In the other limit, if its carbon can also become graphite with no barrier, which may be too easy, the precursor alone first goes on depositing at 50 °C in rev-vdW-DF2. Only bare C atoms and chains become graphite, so any other fragments can jam the face, and delay that by over 100 K.", "rev-vdW-DF2": 323.0, "r²SCAN+rVV10": 348.0, "RPBE": 323.0}, {"member": "Ni(EtCp)2", "note": "No temperature can be given in RPBE. Any metal from the precursor by itself grows at this compound face's rates, though it would soon cover the face, so such growth may be false. The precursor's carbon has no sink in the model's main runs, so any that stays shuts the face, and limits the growth by assumption. A lack of deposition by the precursor alone, or a window's upper end, is therefore no sign that it's stable. In the other limit, if its carbon can also become graphite with no barrier, which may be too easy, the precursor alone first goes on depositing at 225 °C in rev-vdW-DF2. Only bare C atoms and chains become graphite, so any other fragments can jam the face, and delay that by over 100 K.", "rev-vdW-DF2": 498.0, "r²SCAN+rVV10": 773.0}, {"member": "Ni(Me-amd)2", "note": "Any metal from the precursor by itself grows at this compound face's rates, though it would soon cover the face, so such growth may be false. As the precursor lands, a ligand already lets go of much of its hold on the metal, so its binding includes that, and its first barriers aren't those of the whole molecule. Whether a search finds such a form is partly chance, and can make similar precursors' binding differ by over 2 eV. The precursor's carbon has no sink in the model's main runs, so any that stays shuts the face, and limits the growth by assumption. A lack of deposition by the precursor alone, or a window's upper end, is therefore no sign that it's stable. In the other limit, if its carbon can also become graphite with no barrier, which may be too easy, the precursor alone first goes on depositing at 75 °C in rev-vdW-DF2. Only bare C atoms and chains become graphite, so any other fragments can jam the face, and delay that by over 100 K.", "rev-vdW-DF2": 348.0, "r²SCAN+rVV10": 598.0, "RPBE": 473.0}, {"member": "Ni(PF3)4", "note": "None up to 923 K in rev-vdW-DF2, r²SCAN+rVV10, optB88-vdW and RPBE."}, {"member": "Ni(acac)2", "note": "No temperature can be given in rev-vdW-DF2, r²SCAN+rVV10, optB88-vdW and RPBE. The precursor's carbon has no sink in the model's main runs, so any that stays shuts the face, and limits the growth by assumption. A lack of deposition by the precursor alone, or a window's upper end, is therefore no sign that it's stable. In the other limit, if its carbon can also become graphite with no barrier, which may be too easy, the precursor alone still stops up to 650 °C in rev-vdW-DF2. Other residues, or fragments that don't reach bare C, can still shut the face, so that is no sign of stability either."}, {"member": "Ni(dmap)2", "note": "No temperature can be given in RPBE. Any metal from the precursor by itself grows at this compound face's rates, though it would soon cover the face, so such growth may be false. The precursor's carbon has no sink in the model's main runs, so any that stays shuts the face, and limits the growth by assumption. A lack of deposition by the precursor alone, or a window's upper end, is therefore no sign that it's stable. In the other limit, if its carbon can also become graphite with no barrier, which may be too easy, the precursor alone first goes on depositing at 75 °C in rev-vdW-DF2. Only bare C atoms and chains become graphite, so any other fragments can jam the face, and delay that by over 100 K.", "rev-vdW-DF2": 348.0}, {"member": "Ni(iPr-amd)2", "note": "No temperature can be given in rev-vdW-DF2, r²SCAN+rVV10, optB88-vdW and RPBE. With shared crowding, 723 K. As the precursor lands, a ligand already lets go of much of its hold on the metal, so its binding includes that, and its first barriers aren't those of the whole molecule. Whether a search finds such a form is partly chance, and can make similar precursors' binding differ by over 2 eV. The precursor's carbon has no sink in the model's main runs, so any that stays shuts the face, and limits the growth by assumption. A lack of deposition by the precursor alone, or a window's upper end, is therefore no sign that it's stable. In the other limit, if its carbon can also become graphite with no barrier, which may be too easy, the precursor alone first goes on depositing at 450 °C in rev-vdW-DF2. Only bare C atoms and chains become graphite, so any other fragments can jam the face, and delay that by over 100 K."}, {"member": "Ni(iPr-dad)2", "note": "No temperature can be given in rev-vdW-DF2, r²SCAN+rVV10, optB88-vdW and RPBE. The precursor's carbon has no sink in the model's main runs, so any that stays shuts the face, and limits the growth by assumption. A lack of deposition by the precursor alone, or a window's upper end, is therefore no sign that it's stable. In the other limit, if its carbon can also become graphite with no barrier, which may be too easy, the precursor alone first goes on depositing at 500 °C in rev-vdW-DF2. Only bare C atoms and chains become graphite, so any other fragments can jam the face, and delay that by over 100 K."}, {"member": "Ni(tmeda)Cl2", "note": "No temperature can be given in rev-vdW-DF2, r²SCAN+rVV10, optB88-vdW and RPBE. With shared crowding, 798 K. The precursor's carbon has no sink in the model's main runs, so any that stays shuts the face, and limits the growth by assumption. A lack of deposition by the precursor alone, or a window's upper end, is therefore no sign that it's stable. In the other limit, if its carbon can also become graphite with no barrier, which may be too easy, the precursor alone first goes on depositing at 425 °C in rev-vdW-DF2. Only bare C atoms and chains become graphite, so any other fragments can jam the face, and delay that by over 100 K. Each functional takes free Ni(tmeda)Cl2 at its own lowest spin, with 0 unpaired electrons in rev-vdW-DF2, but 2 in r²SCAN+rVV10 and 2 in RPBE. On the face they all began from rev-vdW-DF2's spin, so one that favours another may bind it too weakly, by up to several tenths of an eV."}, {"member": "NiCl2", "note": "For this halide the functionals may err downhill. rev-vdW-DF2's enthalpy of NiCl2(g) → Ni(s) + Cl2(g) at 25 °C is 0.29 eV, 63% under CCSD(T)'s 0.78 (which uses the metal's measured sublimation), and optB88-vdW's is near it. So their growth, above all by the precursor alone, may be false or begin too cold. Any metal from the precursor by itself grows at this compound face's rates, though it would soon cover the face, so such growth may be false. In rev-vdW-DF2 NiCl2's dose is over 10,000 times its vapour pressure at 50 to 275 °C, so it would probably just condense there. The model doesn't let it, so any growth there may be false.", "rev-vdW-DF2": 623.0, "r²SCAN+rVV10": 923.0, "RPBE": 923.0}, {"member": "NiCp(NO)", "note": "No temperature can be given in rev-vdW-DF2, r²SCAN+rVV10, optB88-vdW and RPBE. The precursor's carbon has no sink in the model's main runs, so any that stays shuts the face, and limits the growth by assumption. A lack of deposition by the precursor alone, or a window's upper end, is therefore no sign that it's stable. In the other limit, if its carbon can also become graphite with no barrier, which may be too easy, the precursor alone still stops up to 650 °C in rev-vdW-DF2. Other residues, or fragments that don't reach bare C, can still shut the face, so that is no sign of stability either."}]}, {"quantity": "the lowest temperature at which one dose of the precursor by itself leaves a C atom a nm² in broken ligands, in K", "methods_and_checks": ["Our own mean-field simulations of thermal ALD on one face of the film, every 25 °C from 50 to 650 °C, with rate constants from plane-wave DFT: rev-vdW-DF2's structures and vibrations, and each functional's single points. Doses are 10 Pa of the precursor for 2 s and 100 Pa of each co-reactant for 10 s. optB88-vdW is close kin to rev-vdW-DF2, and RPBE has no dispersion, which can give a molecule a false barrier to landing. The model has only the film's own surface and buries free carbon only where a quantity says so, so it can miss the decomposition that ends a real window. It assumes that by-products never return, so that an uphill cycle can run, that a dose of Si or B limits itself, and that just one layer of a compound film can react in a cycle, and mixes freely. It also assumes that H and a co-reactant's own species don't crowd the precursor's, though in DFT's layers they do. Many windows rest on that, so a note gives rev-vdW-DF2's value with shared crowding where it differs. Each cycle has its own list of steps, whose choice can change a carbon-bearing precursor's growth hundreds of times, and decide whether there is any. A full layer can jam, since a step's products need their whole size in it, which can give a false lack of growth. Growth can be very sensitive to those sizes: making one residue 7% smaller cut one cycle's a hundredfold, and giving fragments that differ only in H their own sizes, in place of one, moved some onsets by over 200 K, in several functionals alike. Growth counts as the film's where it's near its composition, the precursor doesn't go on depositing with its residues, and no one foreign solid stays favoured, with over one atom a nm² of its foreign elements on the face, through all the doses (in unlimited growth, the precursor's) of the last cycle, or of most of the last ones where they swing. One usually is after some dose, so a real film may be impure. Growth doesn't count as self-limited where a longer dose of the precursor, or of a co-reactant with Al or Zn, was found to raise the deposit steeply, to several layers. All four functionals put every checked deposition from a halide, a carbonyl or RuO4 too far uphill, by about half of its enthalpy's mean size, so a lack of growth, or etching, may be false even where they agree. This model missed our pass mark against published processes (70% of each outcome right, and temperatures within 50 K, better than guessing their median and 75% in order). So did an earlier version, whose cases guided its changes. It ran at its own doses, on flat faces, and is fitted to no case, but wasn't built blind to any. Growth counted, self-limited or not, at any temperature that the paper tried, unless one foreign solid stayed favoured. The figures are rev-vdW-DF2's. Its new cases are too few for a pass. Of 6 processes that grew the metal, it grew it in 3, but all of those are just old cases with one more dose. In 6 that grew an oxide or a nitride, it grew no metal, but nothing else either. For 7 precursors, its temperatures of decomposition were a mean 219 K from the published ones (42% of the absolute temperature; +162 K with its sign), or 120 K (23%; +40 K) if their carbon can become graphite, against 85 K for guessing their median. Many of the published ones are only upper bounds, and one is disputed. On the old cases, which are no test of the changes, it grew the metal in 19 of the 24 that did (RPBE in 4, and rev-vdW-DF2 in 2 if every adsorbate crowds every other), and wrongly in 3 of the 11 that didn't. It was off by 78 K (16%; +58 K) in 18 lowest reported temperatures of growth, against 47 K for guessing, and by 267 K (50%; +255 K) in 8 of decomposition, or 126 K (24%; +37 K) with graphite, against 86 K. Temperatures outside 50 to 650 °C count as those ends, and without graphite 9 of the 15 precursors didn't decompose below 650 °C. Most of the processes that grew the metal burn the ligands of Ru, Rh or Ir, and none confirms the model's growth from a chloride, or of a silicide or an aluminide. The model also missed our pass mark on published processes for Co, Cu, Ni, Pt, W and four nitrides, with no silicide or aluminide among them. They were listed beforehand, but the model was then changed after runs on closely related cycles, and a few weren't calculated. In rev-vdW-DF2 it grew the metal in 13 of 15 that did (7 if every adsorbate crowds every other, and 4 in RPBE), though two of those were only a Cu precursor's own decomposition. The count stayed at 13 until more of nitrogen's steps were added, which made it 14, but that came after these results had been seen, so the gain is no test. It grew the metal in just 2 of 12 more that had been set aside as poorer tests. It grew a conducting nitride in 2 of 10 that did, and only from 450 °C. Of 28 that gave an oxide, another nitride or nothing, it wrongly grew the conductor in 11 (4 with that crowding), and nothing in 14. With O₂ or O₃ as the only co-reactant, all 12 processes of Co, Cu, Ni and W really gave oxides, but it gave the metal in 7. It was off by a mean 122 K (23% of the absolute temperature; +89 K with its sign) in 11 lowest reported temperatures of growth, most of all on the nitrides, against 79 K for guessing their median. In 11 temperatures of decomposition, many only bounds and none on Cu or Ni, it was off by 264 K (51%; +264 K), or 135 K (26%; +84 K) with graphite, against 66 K. Those figures count as 650 °C the 2 that didn't grow below that, and the 7 that didn't decompose (1 with graphite)."], "members": [{"member": "Ni(CH2CHCH2)2", "note": "None up to 923 K in RPBE. Perhaps lower in rev-vdW-DF2, r²SCAN+rVV10 and optB88-vdW. Any metal from the precursor by itself grows at this compound face's rates, though it would soon cover the face, so such growth may be false. The precursor's carbon has no sink in the model's main runs, so any that stays shuts the face, and limits the growth by assumption. A lack of deposition by the precursor alone, or a window's upper end, is therefore no sign that it's stable. In the other limit, if its carbon can also become graphite with no barrier, which may be too easy, the precursor alone first goes on depositing at 150 °C in rev-vdW-DF2. Only bare C atoms and chains become graphite, so any other fragments can jam the face, and delay that by over 100 K.", "rev-vdW-DF2": 323.0, "r²SCAN+rVV10": 323.0, "optB88-vdW": 323.0}, {"member": "Ni(CH2CHCH2)Cp", "note": "None up to 923 K in RPBE. Perhaps lower in r²SCAN+rVV10. The precursor's carbon has no sink in the model's main runs, so any that stays shuts the face, and limits the growth by assumption. A lack of deposition by the precursor alone, or a window's upper end, is therefore no sign that it's stable. In the other limit, if its carbon can also become graphite with no barrier, which may be too easy, the precursor alone first goes on depositing at 400 °C in rev-vdW-DF2. Only bare C atoms and chains become graphite, so any other fragments can jam the face, and delay that by over 100 K.", "rev-vdW-DF2": 423.0, "r²SCAN+rVV10": 323.0, "optB88-vdW": 473.0}, {"member": "Ni(CO)4", "note": "None up to 923 K in RPBE. With shared crowding, none. Any metal from the precursor by itself grows at this compound face's rates, though it would soon cover the face, so such growth may be false. The precursor's carbon has no sink in the model's main runs, so any that stays shuts the face, and limits the growth by assumption. A lack of deposition by the precursor alone, or a window's upper end, is therefore no sign that it's stable. In the other limit, if its carbon can also become graphite with no barrier, which may be too easy, the precursor alone first goes on depositing at 50 °C in rev-vdW-DF2. Only bare C atoms and chains become graphite, so any other fragments can jam the face, and delay that by over 100 K.", "rev-vdW-DF2": 748.0, "r²SCAN+rVV10": 673.0, "optB88-vdW": 823.0}, {"member": "Ni(EtCp)2", "note": "None up to 923 K in rev-vdW-DF2 and RPBE. Perhaps lower in r²SCAN+rVV10. Any metal from the precursor by itself grows at this compound face's rates, though it would soon cover the face, so such growth may be false. The precursor's carbon has no sink in the model's main runs, so any that stays shuts the face, and limits the growth by assumption. A lack of deposition by the precursor alone, or a window's upper end, is therefore no sign that it's stable. In the other limit, if its carbon can also become graphite with no barrier, which may be too easy, the precursor alone first goes on depositing at 225 °C in rev-vdW-DF2. Only bare C atoms and chains become graphite, so any other fragments can jam the face, and delay that by over 100 K.", "r²SCAN+rVV10": 323.0, "optB88-vdW": 498.0}, {"member": "Ni(Me-amd)2", "note": "None up to 923 K in RPBE. Perhaps lower in r²SCAN+rVV10. Any metal from the precursor by itself grows at this compound face's rates, though it would soon cover the face, so such growth may be false. As the precursor lands, a ligand already lets go of much of its hold on the metal, so its binding includes that, and its first barriers aren't those of the whole molecule. Whether a search finds such a form is partly chance, and can make similar precursors' binding differ by over 2 eV. The precursor's carbon has no sink in the model's main runs, so any that stays shuts the face, and limits the growth by assumption. A lack of deposition by the precursor alone, or a window's upper end, is therefore no sign that it's stable. In the other limit, if its carbon can also become graphite with no barrier, which may be too easy, the precursor alone first goes on depositing at 75 °C in rev-vdW-DF2. Only bare C atoms and chains become graphite, so any other fragments can jam the face, and delay that by over 100 K.", "rev-vdW-DF2": 348.0, "r²SCAN+rVV10": 323.0, "optB88-vdW": 398.0}, {"member": "Ni(acac)2", "note": "None up to 923 K in RPBE. Perhaps lower in rev-vdW-DF2, r²SCAN+rVV10 and optB88-vdW. The precursor's carbon has no sink in the model's main runs, so any that stays shuts the face, and limits the growth by assumption. A lack of deposition by the precursor alone, or a window's upper end, is therefore no sign that it's stable. In the other limit, if its carbon can also become graphite with no barrier, which may be too easy, the precursor alone still stops up to 650 °C in rev-vdW-DF2. Other residues, or fragments that don't reach bare C, can still shut the face, so that is no sign of stability either.", "rev-vdW-DF2": 323.0, "r²SCAN+rVV10": 323.0, "optB88-vdW": 323.0}, {"member": "Ni(dmap)2", "note": "None up to 923 K in RPBE. With shared crowding, 423 K. Any metal from the precursor by itself grows at this compound face's rates, though it would soon cover the face, so such growth may be false. The precursor's carbon has no sink in the model's main runs, so any that stays shuts the face, and limits the growth by assumption. A lack of deposition by the precursor alone, or a window's upper end, is therefore no sign that it's stable. In the other limit, if its carbon can also become graphite with no barrier, which may be too easy, the precursor alone first goes on depositing at 75 °C in rev-vdW-DF2. Only bare C atoms and chains become graphite, so any other fragments can jam the face, and delay that by over 100 K.", "rev-vdW-DF2": 398.0, "r²SCAN+rVV10": 398.0}, {"member": "Ni(iPr-amd)2", "note": "None up to 923 K in RPBE. Perhaps lower in rev-vdW-DF2, r²SCAN+rVV10 and optB88-vdW. As the precursor lands, a ligand already lets go of much of its hold on the metal, so its binding includes that, and its first barriers aren't those of the whole molecule. Whether a search finds such a form is partly chance, and can make similar precursors' binding differ by over 2 eV. The precursor's carbon has no sink in the model's main runs, so any that stays shuts the face, and limits the growth by assumption. A lack of deposition by the precursor alone, or a window's upper end, is therefore no sign that it's stable. In the other limit, if its carbon can also become graphite with no barrier, which may be too easy, the precursor alone first goes on depositing at 450 °C in rev-vdW-DF2. Only bare C atoms and chains become graphite, so any other fragments can jam the face, and delay that by over 100 K.", "rev-vdW-DF2": 323.0, "r²SCAN+rVV10": 323.0, "optB88-vdW": 323.0}, {"member": "Ni(iPr-dad)2", "note": "None up to 923 K in RPBE. Perhaps lower in rev-vdW-DF2, r²SCAN+rVV10 and optB88-vdW. The precursor's carbon has no sink in the model's main runs, so any that stays shuts the face, and limits the growth by assumption. A lack of deposition by the precursor alone, or a window's upper end, is therefore no sign that it's stable. In the other limit, if its carbon can also become graphite with no barrier, which may be too easy, the precursor alone first goes on depositing at 500 °C in rev-vdW-DF2. Only bare C atoms and chains become graphite, so any other fragments can jam the face, and delay that by over 100 K.", "rev-vdW-DF2": 323.0, "r²SCAN+rVV10": 323.0, "optB88-vdW": 323.0}, {"member": "Ni(tmeda)Cl2", "note": "With shared crowding, 598 K. The precursor's carbon has no sink in the model's main runs, so any that stays shuts the face, and limits the growth by assumption. A lack of deposition by the precursor alone, or a window's upper end, is therefore no sign that it's stable. In the other limit, if its carbon can also become graphite with no barrier, which may be too easy, the precursor alone first goes on depositing at 425 °C in rev-vdW-DF2. Only bare C atoms and chains become graphite, so any other fragments can jam the face, and delay that by over 100 K. Each functional takes free Ni(tmeda)Cl2 at its own lowest spin, with 0 unpaired electrons in rev-vdW-DF2, but 2 in r²SCAN+rVV10 and 2 in RPBE. On the face they all began from rev-vdW-DF2's spin, so one that favours another may bind it too weakly, by up to several tenths of an eV.", "r²SCAN+rVV10": 348.0, "optB88-vdW": 648.0, "RPBE": 898.0}, {"member": "NiCp(NO)", "note": "The precursor's carbon has no sink in the model's main runs, so any that stays shuts the face, and limits the growth by assumption. A lack of deposition by the precursor alone, or a window's upper end, is therefore no sign that it's stable. In the other limit, if its carbon can also become graphite with no barrier, which may be too easy, the precursor alone still stops up to 650 °C in rev-vdW-DF2. Other residues, or fragments that don't reach bare C, can still shut the face, so that is no sign of stability either.", "rev-vdW-DF2": 598.0, "r²SCAN+rVV10": 623.0, "optB88-vdW": 598.0, "RPBE": 698.0}]}, {"quantity": "the lowest temperature at which the precursor by itself goes on depositing if its carbon can also become graphite with no barrier, in K", "methods_and_checks": ["Our own mean-field simulations of thermal ALD on one face of the film, every 25 °C from 50 to 650 °C, with rate constants from plane-wave DFT: rev-vdW-DF2's structures and vibrations, and each functional's single points. Doses are 10 Pa of the precursor for 2 s and 100 Pa of each co-reactant for 10 s. optB88-vdW is close kin to rev-vdW-DF2, and RPBE has no dispersion, which can give a molecule a false barrier to landing. The model has only the film's own surface and buries free carbon only where a quantity says so, so it can miss the decomposition that ends a real window. It assumes that by-products never return, so that an uphill cycle can run, that a dose of Si or B limits itself, and that just one layer of a compound film can react in a cycle, and mixes freely. It also assumes that H and a co-reactant's own species don't crowd the precursor's, though in DFT's layers they do. Many windows rest on that, so a note gives rev-vdW-DF2's value with shared crowding where it differs. Each cycle has its own list of steps, whose choice can change a carbon-bearing precursor's growth hundreds of times, and decide whether there is any. A full layer can jam, since a step's products need their whole size in it, which can give a false lack of growth. Growth can be very sensitive to those sizes: making one residue 7% smaller cut one cycle's a hundredfold, and giving fragments that differ only in H their own sizes, in place of one, moved some onsets by over 200 K, in several functionals alike. Growth counts as the film's where it's near its composition, the precursor doesn't go on depositing with its residues, and no one foreign solid stays favoured, with over one atom a nm² of its foreign elements on the face, through all the doses (in unlimited growth, the precursor's) of the last cycle, or of most of the last ones where they swing. One usually is after some dose, so a real film may be impure. Growth doesn't count as self-limited where a longer dose of the precursor, or of a co-reactant with Al or Zn, was found to raise the deposit steeply, to several layers. All four functionals put every checked deposition from a halide, a carbonyl or RuO4 too far uphill, by about half of its enthalpy's mean size, so a lack of growth, or etching, may be false even where they agree. This model missed our pass mark against published processes (70% of each outcome right, and temperatures within 50 K, better than guessing their median and 75% in order). So did an earlier version, whose cases guided its changes. It ran at its own doses, on flat faces, and is fitted to no case, but wasn't built blind to any. Growth counted, self-limited or not, at any temperature that the paper tried, unless one foreign solid stayed favoured. The figures are rev-vdW-DF2's. Its new cases are too few for a pass. Of 6 processes that grew the metal, it grew it in 3, but all of those are just old cases with one more dose. In 6 that grew an oxide or a nitride, it grew no metal, but nothing else either. For 7 precursors, its temperatures of decomposition were a mean 219 K from the published ones (42% of the absolute temperature; +162 K with its sign), or 120 K (23%; +40 K) if their carbon can become graphite, against 85 K for guessing their median. Many of the published ones are only upper bounds, and one is disputed. On the old cases, which are no test of the changes, it grew the metal in 19 of the 24 that did (RPBE in 4, and rev-vdW-DF2 in 2 if every adsorbate crowds every other), and wrongly in 3 of the 11 that didn't. It was off by 78 K (16%; +58 K) in 18 lowest reported temperatures of growth, against 47 K for guessing, and by 267 K (50%; +255 K) in 8 of decomposition, or 126 K (24%; +37 K) with graphite, against 86 K. Temperatures outside 50 to 650 °C count as those ends, and without graphite 9 of the 15 precursors didn't decompose below 650 °C. Most of the processes that grew the metal burn the ligands of Ru, Rh or Ir, and none confirms the model's growth from a chloride, or of a silicide or an aluminide. The model also missed our pass mark on published processes for Co, Cu, Ni, Pt, W and four nitrides, with no silicide or aluminide among them. They were listed beforehand, but the model was then changed after runs on closely related cycles, and a few weren't calculated. In rev-vdW-DF2 it grew the metal in 13 of 15 that did (7 if every adsorbate crowds every other, and 4 in RPBE), though two of those were only a Cu precursor's own decomposition. The count stayed at 13 until more of nitrogen's steps were added, which made it 14, but that came after these results had been seen, so the gain is no test. It grew the metal in just 2 of 12 more that had been set aside as poorer tests. It grew a conducting nitride in 2 of 10 that did, and only from 450 °C. Of 28 that gave an oxide, another nitride or nothing, it wrongly grew the conductor in 11 (4 with that crowding), and nothing in 14. With O₂ or O₃ as the only co-reactant, all 12 processes of Co, Cu, Ni and W really gave oxides, but it gave the metal in 7. It was off by a mean 122 K (23% of the absolute temperature; +89 K with its sign) in 11 lowest reported temperatures of growth, most of all on the nitrides, against 79 K for guessing their median. In 11 temperatures of decomposition, many only bounds and none on Cu or Ni, it was off by 264 K (51%; +264 K), or 135 K (26%; +84 K) with graphite, against 66 K. Those figures count as 650 °C the 2 that didn't grow below that, and the 7 that didn't decompose (1 with graphite)."], "members": [{"member": "Ni(CH2CHCH2)2", "note": "No temperature can be given in RPBE. Any metal from the precursor by itself grows at this compound face's rates, though it would soon cover the face, so such growth may be false. The precursor's carbon has no sink in the model's main runs, so any that stays shuts the face, and limits the growth by assumption. A lack of deposition by the precursor alone, or a window's upper end, is therefore no sign that it's stable. In the other limit, if its carbon can also become graphite with no barrier, which may be too easy, the precursor alone first goes on depositing at 150 °C in rev-vdW-DF2. Only bare C atoms and chains become graphite, so any other fragments can jam the face, and delay that by over 100 K.", "rev-vdW-DF2": 423.0, "r²SCAN+rVV10": 423.0}, {"member": "Ni(CH2CHCH2)Cp", "note": "No temperature can be given in RPBE. The precursor's carbon has no sink in the model's main runs, so any that stays shuts the face, and limits the growth by assumption. A lack of deposition by the precursor alone, or a window's upper end, is therefore no sign that it's stable. In the other limit, if its carbon can also become graphite with no barrier, which may be too easy, the precursor alone first goes on depositing at 400 °C in rev-vdW-DF2. Only bare C atoms and chains become graphite, so any other fragments can jam the face, and delay that by over 100 K.", "rev-vdW-DF2": 673.0, "r²SCAN+rVV10": 648.0, "optB88-vdW": 698.0}, {"member": "Ni(CO)4", "note": "Perhaps lower in rev-vdW-DF2, optB88-vdW and RPBE. With shared crowding, 348 K. Any metal from the precursor by itself grows at this compound face's rates, though it would soon cover the face, so such growth may be false. The precursor's carbon has no sink in the model's main runs, so any that stays shuts the face, and limits the growth by assumption. A lack of deposition by the precursor alone, or a window's upper end, is therefore no sign that it's stable. In the other limit, if its carbon can also become graphite with no barrier, which may be too easy, the precursor alone first goes on depositing at 50 °C in rev-vdW-DF2. Only bare C atoms and chains become graphite, so any other fragments can jam the face, and delay that by over 100 K.", "rev-vdW-DF2": 323.0, "r²SCAN+rVV10": 348.0, "optB88-vdW": 323.0, "RPBE": 323.0}, {"member": "Ni(EtCp)2", "note": "No temperature can be given in RPBE. Any metal from the precursor by itself grows at this compound face's rates, though it would soon cover the face, so such growth may be false. The precursor's carbon has no sink in the model's main runs, so any that stays shuts the face, and limits the growth by assumption. A lack of deposition by the precursor alone, or a window's upper end, is therefore no sign that it's stable. In the other limit, if its carbon can also become graphite with no barrier, which may be too easy, the precursor alone first goes on depositing at 225 °C in rev-vdW-DF2. Only bare C atoms and chains become graphite, so any other fragments can jam the face, and delay that by over 100 K.", "rev-vdW-DF2": 498.0, "r²SCAN+rVV10": 623.0, "optB88-vdW": 523.0}, {"member": "Ni(Me-amd)2", "note": "Any metal from the precursor by itself grows at this compound face's rates, though it would soon cover the face, so such growth may be false. As the precursor lands, a ligand already lets go of much of its hold on the metal, so its binding includes that, and its first barriers aren't those of the whole molecule. Whether a search finds such a form is partly chance, and can make similar precursors' binding differ by over 2 eV. The precursor's carbon has no sink in the model's main runs, so any that stays shuts the face, and limits the growth by assumption. A lack of deposition by the precursor alone, or a window's upper end, is therefore no sign that it's stable. In the other limit, if its carbon can also become graphite with no barrier, which may be too easy, the precursor alone first goes on depositing at 75 °C in rev-vdW-DF2. Only bare C atoms and chains become graphite, so any other fragments can jam the face, and delay that by over 100 K.", "rev-vdW-DF2": 348.0, "r²SCAN+rVV10": 598.0, "optB88-vdW": 398.0, "RPBE": 473.0}, {"member": "Ni(acac)2", "note": "No temperature can be given in rev-vdW-DF2, r²SCAN+rVV10, optB88-vdW and RPBE. The precursor's carbon has no sink in the model's main runs, so any that stays shuts the face, and limits the growth by assumption. A lack of deposition by the precursor alone, or a window's upper end, is therefore no sign that it's stable. In the other limit, if its carbon can also become graphite with no barrier, which may be too easy, the precursor alone still stops up to 650 °C in rev-vdW-DF2. Other residues, or fragments that don't reach bare C, can still shut the face, so that is no sign of stability either."}, {"member": "Ni(dmap)2", "note": "No temperature can be given in RPBE. Any metal from the precursor by itself grows at this compound face's rates, though it would soon cover the face, so such growth may be false. The precursor's carbon has no sink in the model's main runs, so any that stays shuts the face, and limits the growth by assumption. A lack of deposition by the precursor alone, or a window's upper end, is therefore no sign that it's stable. In the other limit, if its carbon can also become graphite with no barrier, which may be too easy, the precursor alone first goes on depositing at 75 °C in rev-vdW-DF2. Only bare C atoms and chains become graphite, so any other fragments can jam the face, and delay that by over 100 K.", "rev-vdW-DF2": 348.0, "optB88-vdW": 398.0}, {"member": "Ni(iPr-amd)2", "note": "No temperature can be given in RPBE. As the precursor lands, a ligand already lets go of much of its hold on the metal, so its binding includes that, and its first barriers aren't those of the whole molecule. Whether a search finds such a form is partly chance, and can make similar precursors' binding differ by over 2 eV. The precursor's carbon has no sink in the model's main runs, so any that stays shuts the face, and limits the growth by assumption. A lack of deposition by the precursor alone, or a window's upper end, is therefore no sign that it's stable. In the other limit, if its carbon can also become graphite with no barrier, which may be too easy, the precursor alone first goes on depositing at 450 °C in rev-vdW-DF2. Only bare C atoms and chains become graphite, so any other fragments can jam the face, and delay that by over 100 K.", "rev-vdW-DF2": 723.0, "r²SCAN+rVV10": 798.0, "optB88-vdW": 748.0}, {"member": "Ni(iPr-dad)2", "note": "No temperature can be given in RPBE. The precursor's carbon has no sink in the model's main runs, so any that stays shuts the face, and limits the growth by assumption. A lack of deposition by the precursor alone, or a window's upper end, is therefore no sign that it's stable. In the other limit, if its carbon can also become graphite with no barrier, which may be too easy, the precursor alone first goes on depositing at 500 °C in rev-vdW-DF2. Only bare C atoms and chains become graphite, so any other fragments can jam the face, and delay that by over 100 K.", "rev-vdW-DF2": 773.0, "r²SCAN+rVV10": 848.0, "optB88-vdW": 798.0}, {"member": "Ni(tmeda)Cl2", "note": "With shared crowding, 723 K. The precursor's carbon has no sink in the model's main runs, so any that stays shuts the face, and limits the growth by assumption. A lack of deposition by the precursor alone, or a window's upper end, is therefore no sign that it's stable. In the other limit, if its carbon can also become graphite with no barrier, which may be too easy, the precursor alone first goes on depositing at 425 °C in rev-vdW-DF2. Only bare C atoms and chains become graphite, so any other fragments can jam the face, and delay that by over 100 K. Each functional takes free Ni(tmeda)Cl2 at its own lowest spin, with 0 unpaired electrons in rev-vdW-DF2, but 2 in r²SCAN+rVV10 and 2 in RPBE. On the face they all began from rev-vdW-DF2's spin, so one that favours another may bind it too weakly, by up to several tenths of an eV.", "rev-vdW-DF2": 698.0, "r²SCAN+rVV10": 773.0, "optB88-vdW": 698.0, "RPBE": 873.0}, {"member": "NiCp(NO)", "note": "No temperature can be given in rev-vdW-DF2, r²SCAN+rVV10, optB88-vdW and RPBE. The precursor's carbon has no sink in the model's main runs, so any that stays shuts the face, and limits the growth by assumption. A lack of deposition by the precursor alone, or a window's upper end, is therefore no sign that it's stable. In the other limit, if its carbon can also become graphite with no barrier, which may be too easy, the precursor alone still stops up to 650 °C in rev-vdW-DF2. Other residues, or fragments that don't reach bare C, can still shut the face, so that is no sign of stability either."}]}, {"quantity": "the width of the film's window of self-limited growth up to 400 °C, in K (25 for each temperature in it)", "methods_and_checks": ["Our own mean-field simulations of thermal ALD on one face of the film, every 25 °C from 50 to 650 °C, with rate constants from plane-wave DFT: rev-vdW-DF2's structures and vibrations, and each functional's single points. Doses are 10 Pa of the precursor for 2 s and 100 Pa of each co-reactant for 10 s. optB88-vdW is close kin to rev-vdW-DF2, and RPBE has no dispersion, which can give a molecule a false barrier to landing. The model has only the film's own surface and buries free carbon only where a quantity says so, so it can miss the decomposition that ends a real window. It assumes that by-products never return, so that an uphill cycle can run, that a dose of Si or B limits itself, and that just one layer of a compound film can react in a cycle, and mixes freely. It also assumes that H and a co-reactant's own species don't crowd the precursor's, though in DFT's layers they do. Many windows rest on that, so a note gives rev-vdW-DF2's value with shared crowding where it differs. Each cycle has its own list of steps, whose choice can change a carbon-bearing precursor's growth hundreds of times, and decide whether there is any. A full layer can jam, since a step's products need their whole size in it, which can give a false lack of growth. Growth can be very sensitive to those sizes: making one residue 7% smaller cut one cycle's a hundredfold, and giving fragments that differ only in H their own sizes, in place of one, moved some onsets by over 200 K, in several functionals alike. Growth counts as the film's where it's near its composition, the precursor doesn't go on depositing with its residues, and no one foreign solid stays favoured, with over one atom a nm² of its foreign elements on the face, through all the doses (in unlimited growth, the precursor's) of the last cycle, or of most of the last ones where they swing. One usually is after some dose, so a real film may be impure. Growth doesn't count as self-limited where a longer dose of the precursor, or of a co-reactant with Al or Zn, was found to raise the deposit steeply, to several layers. All four functionals put every checked deposition from a halide, a carbonyl or RuO4 too far uphill, by about half of its enthalpy's mean size, so a lack of growth, or etching, may be false even where they agree. This model missed our pass mark against published processes (70% of each outcome right, and temperatures within 50 K, better than guessing their median and 75% in order). So did an earlier version, whose cases guided its changes. It ran at its own doses, on flat faces, and is fitted to no case, but wasn't built blind to any. Growth counted, self-limited or not, at any temperature that the paper tried, unless one foreign solid stayed favoured. The figures are rev-vdW-DF2's. Its new cases are too few for a pass. Of 6 processes that grew the metal, it grew it in 3, but all of those are just old cases with one more dose. In 6 that grew an oxide or a nitride, it grew no metal, but nothing else either. For 7 precursors, its temperatures of decomposition were a mean 219 K from the published ones (42% of the absolute temperature; +162 K with its sign), or 120 K (23%; +40 K) if their carbon can become graphite, against 85 K for guessing their median. Many of the published ones are only upper bounds, and one is disputed. On the old cases, which are no test of the changes, it grew the metal in 19 of the 24 that did (RPBE in 4, and rev-vdW-DF2 in 2 if every adsorbate crowds every other), and wrongly in 3 of the 11 that didn't. It was off by 78 K (16%; +58 K) in 18 lowest reported temperatures of growth, against 47 K for guessing, and by 267 K (50%; +255 K) in 8 of decomposition, or 126 K (24%; +37 K) with graphite, against 86 K. Temperatures outside 50 to 650 °C count as those ends, and without graphite 9 of the 15 precursors didn't decompose below 650 °C. Most of the processes that grew the metal burn the ligands of Ru, Rh or Ir, and none confirms the model's growth from a chloride, or of a silicide or an aluminide. The model also missed our pass mark on published processes for Co, Cu, Ni, Pt, W and four nitrides, with no silicide or aluminide among them. They were listed beforehand, but the model was then changed after runs on closely related cycles, and a few weren't calculated. In rev-vdW-DF2 it grew the metal in 13 of 15 that did (7 if every adsorbate crowds every other, and 4 in RPBE), though two of those were only a Cu precursor's own decomposition. The count stayed at 13 until more of nitrogen's steps were added, which made it 14, but that came after these results had been seen, so the gain is no test. It grew the metal in just 2 of 12 more that had been set aside as poorer tests. It grew a conducting nitride in 2 of 10 that did, and only from 450 °C. Of 28 that gave an oxide, another nitride or nothing, it wrongly grew the conductor in 11 (4 with that crowding), and nothing in 14. With O₂ or O₃ as the only co-reactant, all 12 processes of Co, Cu, Ni and W really gave oxides, but it gave the metal in 7. It was off by a mean 122 K (23% of the absolute temperature; +89 K with its sign) in 11 lowest reported temperatures of growth, most of all on the nitrides, against 79 K for guessing their median. In 11 temperatures of decomposition, many only bounds and none on Cu or Ni, it was off by 264 K (51%; +264 K), or 135 K (26%; +84 K) with graphite, against 66 K. Those figures count as 650 °C the 2 that didn't grow below that, and the 7 that didn't decompose (1 with graphite)."], "members": [{"member": "Ni(CH2CHCH2)2", "note": "Any metal from the precursor by itself grows at this compound face's rates, though it would soon cover the face, so such growth may be false. The precursor's carbon has no sink in the model's main runs, so any that stays shuts the face, and limits the growth by assumption. A lack of deposition by the precursor alone, or a window's upper end, is therefore no sign that it's stable. In the other limit, if its carbon can also become graphite with no barrier, which may be too easy, the precursor alone first goes on depositing at 150 °C in rev-vdW-DF2. Only bare C atoms and chains become graphite, so any other fragments can jam the face, and delay that by over 100 K. At 375 to 400 °C in optB88-vdW the cycles don't settle, but swing, and their mean is given. Such swings need the model's uniform layer, and may not be real. In rev-vdW-DF2 at 350 °C a dose converts or removes nearly all of the main solid in the one layer within reach, so with a deeper reach it might go on.", "rev-vdW-DF2": 0.0, "r²SCAN+rVV10": 0.0, "optB88-vdW": 0.0, "RPBE": 0.0}, {"member": "Ni(CH2CHCH2)Cp", "note": "The precursor's carbon has no sink in the model's main runs, so any that stays shuts the face, and limits the growth by assumption. A lack of deposition by the precursor alone, or a window's upper end, is therefore no sign that it's stable. In the other limit, if its carbon can also become graphite with no barrier, which may be too easy, the precursor alone first goes on depositing at 400 °C in rev-vdW-DF2. Only bare C atoms and chains become graphite, so any other fragments can jam the face, and delay that by over 100 K.", "rev-vdW-DF2": 0.0, "r²SCAN+rVV10": 0.0, "optB88-vdW": 0.0, "RPBE": 0.0}, {"member": "Ni(CO)4", "note": "Any metal from the precursor by itself grows at this compound face's rates, though it would soon cover the face, so such growth may be false. The precursor's carbon has no sink in the model's main runs, so any that stays shuts the face, and limits the growth by assumption. A lack of deposition by the precursor alone, or a window's upper end, is therefore no sign that it's stable. In the other limit, if its carbon can also become graphite with no barrier, which may be too easy, the precursor alone first goes on depositing at 50 °C in rev-vdW-DF2. Only bare C atoms and chains become graphite, so any other fragments can jam the face, and delay that by over 100 K.", "rev-vdW-DF2": 0.0, "r²SCAN+rVV10": 0.0, "optB88-vdW": 0.0, "RPBE": 0.0}, {"member": "Ni(EtCp)2", "note": "Any metal from the precursor by itself grows at this compound face's rates, though it would soon cover the face, so such growth may be false. The precursor's carbon has no sink in the model's main runs, so any that stays shuts the face, and limits the growth by assumption. A lack of deposition by the precursor alone, or a window's upper end, is therefore no sign that it's stable. In the other limit, if its carbon can also become graphite with no barrier, which may be too easy, the precursor alone first goes on depositing at 225 °C in rev-vdW-DF2. Only bare C atoms and chains become graphite, so any other fragments can jam the face, and delay that by over 100 K.", "rev-vdW-DF2": 0.0, "r²SCAN+rVV10": 0.0, "optB88-vdW": 0.0, "RPBE": 0.0}, {"member": "Ni(Me-amd)2", "note": "Any metal from the precursor by itself grows at this compound face's rates, though it would soon cover the face, so such growth may be false. As the precursor lands, a ligand already lets go of much of its hold on the metal, so its binding includes that, and its first barriers aren't those of the whole molecule. Whether a search finds such a form is partly chance, and can make similar precursors' binding differ by over 2 eV. The precursor's carbon has no sink in the model's main runs, so any that stays shuts the face, and limits the growth by assumption. A lack of deposition by the precursor alone, or a window's upper end, is therefore no sign that it's stable. In the other limit, if its carbon can also become graphite with no barrier, which may be too easy, the precursor alone first goes on depositing at 75 °C in rev-vdW-DF2. Only bare C atoms and chains become graphite, so any other fragments can jam the face, and delay that by over 100 K. At 50 °C in rev-vdW-DF2, where no growth is given, Ni starts to deposit within 200 more cycles, though perhaps not as the pure film. A functional was run so long at one temperature at most, so growth may start late at others too. At 175 to 250 °C in r²SCAN+rVV10 the cycles don't settle, but swing, and their mean is given. Such swings need the model's uniform layer, and may not be real.", "rev-vdW-DF2": 0.0, "r²SCAN+rVV10": 0.0, "optB88-vdW": 0.0, "RPBE": 0.0}, {"member": "Ni(PF3)4", "rev-vdW-DF2": 0.0, "r²SCAN+rVV10": 0.0, "optB88-vdW": 0.0, "RPBE": 0.0}, {"member": "Ni(acac)2", "note": "The precursor's carbon has no sink in the model's main runs, so any that stays shuts the face, and limits the growth by assumption. A lack of deposition by the precursor alone, or a window's upper end, is therefore no sign that it's stable. In the other limit, if its carbon can also become graphite with no barrier, which may be too easy, the precursor alone still stops up to 650 °C in rev-vdW-DF2. Other residues, or fragments that don't reach bare C, can still shut the face, so that is no sign of stability either. At 125 to 150 °C in rev-vdW-DF2 the cycles don't settle, but swing, and their mean is given. Such swings need the model's uniform layer, and may not be real.", "rev-vdW-DF2": 0.0, "r²SCAN+rVV10": 0.0, "optB88-vdW": 0.0, "RPBE": 0.0}, {"member": "Ni(dmap)2", "note": "Any metal from the precursor by itself grows at this compound face's rates, though it would soon cover the face, so such growth may be false. The precursor's carbon has no sink in the model's main runs, so any that stays shuts the face, and limits the growth by assumption. A lack of deposition by the precursor alone, or a window's upper end, is therefore no sign that it's stable. In the other limit, if its carbon can also become graphite with no barrier, which may be too easy, the precursor alone first goes on depositing at 75 °C in rev-vdW-DF2. Only bare C atoms and chains become graphite, so any other fragments can jam the face, and delay that by over 100 K. Growth counts as self-limited at 275 °C in rev-vdW-DF2, though it's unlimited at a lower temperature. Only thresholds tell the two apart, so it may still rise in step with the dose. At 75 °C in rev-vdW-DF2; 75 °C in optB88-vdW the cycles don't settle, but swing, and their mean is given. Such swings need the model's uniform layer, and may not be real.", "rev-vdW-DF2": 0.0, "r²SCAN+rVV10": 0.0, "optB88-vdW": 0.0, "RPBE": 0.0}, {"member": "Ni(iPr-amd)2", "note": "As the precursor lands, a ligand already lets go of much of its hold on the metal, so its binding includes that, and its first barriers aren't those of the whole molecule. Whether a search finds such a form is partly chance, and can make similar precursors' binding differ by over 2 eV. The precursor's carbon has no sink in the model's main runs, so any that stays shuts the face, and limits the growth by assumption. A lack of deposition by the precursor alone, or a window's upper end, is therefore no sign that it's stable. In the other limit, if its carbon can also become graphite with no barrier, which may be too easy, the precursor alone first goes on depositing at 450 °C in rev-vdW-DF2. Only bare C atoms and chains become graphite, so any other fragments can jam the face, and delay that by over 100 K.", "rev-vdW-DF2": 0.0, "r²SCAN+rVV10": 0.0, "optB88-vdW": 0.0, "RPBE": 0.0}, {"member": "Ni(iPr-dad)2", "note": "The precursor's carbon has no sink in the model's main runs, so any that stays shuts the face, and limits the growth by assumption. A lack of deposition by the precursor alone, or a window's upper end, is therefore no sign that it's stable. In the other limit, if its carbon can also become graphite with no barrier, which may be too easy, the precursor alone first goes on depositing at 500 °C in rev-vdW-DF2. Only bare C atoms and chains become graphite, so any other fragments can jam the face, and delay that by over 100 K.", "rev-vdW-DF2": 0.0, "r²SCAN+rVV10": 0.0, "optB88-vdW": 0.0, "RPBE": 0.0}, {"member": "Ni(tmeda)Cl2", "note": "The precursor's carbon has no sink in the model's main runs, so any that stays shuts the face, and limits the growth by assumption. A lack of deposition by the precursor alone, or a window's upper end, is therefore no sign that it's stable. In the other limit, if its carbon can also become graphite with no barrier, which may be too easy, the precursor alone first goes on depositing at 425 °C in rev-vdW-DF2. Only bare C atoms and chains become graphite, so any other fragments can jam the face, and delay that by over 100 K. Each functional takes free Ni(tmeda)Cl2 at its own lowest spin, with 0 unpaired electrons in rev-vdW-DF2, but 2 in r²SCAN+rVV10 and 2 in RPBE. On the face they all began from rev-vdW-DF2's spin, so one that favours another may bind it too weakly, by up to several tenths of an eV. ", "rev-vdW-DF2": 0.0, "r²SCAN+rVV10": 0.0, "optB88-vdW": 0.0, "RPBE": 0.0}, {"member": "NiCl2", "note": "For this halide the functionals may err downhill. rev-vdW-DF2's enthalpy of NiCl2(g) → Ni(s) + Cl2(g) at 25 °C is 0.29 eV, 63% under CCSD(T)'s 0.78 (which uses the metal's measured sublimation), and optB88-vdW's is near it. So their growth, above all by the precursor alone, may be false or begin too cold. Any metal from the precursor by itself grows at this compound face's rates, though it would soon cover the face, so such growth may be false. In rev-vdW-DF2 NiCl2's dose is over 10,000 times its vapour pressure at 50 to 275 °C, so it would probably just condense there. The model doesn't let it, so any growth there may be false. At 325 °C in rev-vdW-DF2; 325 °C in optB88-vdW the cycles don't settle, but swing, and their mean is given. Such swings need the model's uniform layer, and may not be real. In rev-vdW-DF2 at 275 to 400 °C a dose converts or removes nearly all of the main solid in the one layer within reach, so with a deeper reach it might go on.", "rev-vdW-DF2": 0.0, "r²SCAN+rVV10": 0.0, "optB88-vdW": 0.0, "RPBE": 0.0}, {"member": "NiCp(NO)", "note": "The precursor's carbon has no sink in the model's main runs, so any that stays shuts the face, and limits the growth by assumption. A lack of deposition by the precursor alone, or a window's upper end, is therefore no sign that it's stable. In the other limit, if its carbon can also become graphite with no barrier, which may be too easy, the precursor alone still stops up to 650 °C in rev-vdW-DF2. Other residues, or fragments that don't reach bare C, can still shut the face, so that is no sign of stability either.", "rev-vdW-DF2": 0.0, "r²SCAN+rVV10": 0.0, "optB88-vdW": 0.0, "RPBE": 0.0}], "agreement": {"margin": 25.0, "all methods but RPBE": {"on_each_member's_sign": {"agree": 0, "disagree": 0, "too_close_to_tell": 13}, "on_each_pair's_order": {"agree": 0, "disagree": 0, "too_close_to_tell": 78}}, "all methods": {"on_each_member's_sign": {"agree": 0, "disagree": 0, "too_close_to_tell": 13}, "on_each_pair's_order": {"agree": 0, "disagree": 0, "too_close_to_tell": 78}}, "r²SCAN+rVV10 against rev-vdW-DF2": {"on_each_member's_sign": {"agree": 0, "disagree": 0, "too_close_to_tell": 13}, "on_each_pair's_order": {"agree": 0, "disagree": 0, "too_close_to_tell": 78}, "mean_difference": 0.0, "mean_absolute_difference_as_percent_of_the_mean_size": null, "mean_absolute_difference_in_changes_between_members_as_percent_of_their_mean_size": null}, "optB88-vdW against rev-vdW-DF2": {"on_each_member's_sign": {"agree": 0, "disagree": 0, "too_close_to_tell": 13}, "on_each_pair's_order": {"agree": 0, "disagree": 0, "too_close_to_tell": 78}, "mean_difference": 0.0, "mean_absolute_difference_as_percent_of_the_mean_size": null, "mean_absolute_difference_in_changes_between_members_as_percent_of_their_mean_size": null}, "RPBE against rev-vdW-DF2": {"on_each_member's_sign": {"agree": 0, "disagree": 0, "too_close_to_tell": 13}, "on_each_pair's_order": {"agree": 0, "disagree": 0, "too_close_to_tell": 78}, "mean_difference": 0.0, "mean_absolute_difference_as_percent_of_the_mean_size": null, "mean_absolute_difference_in_changes_between_members_as_percent_of_their_mean_size": null}}}]}